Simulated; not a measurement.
{"property": "how strain changes a point defect's energies", "host": "4H-SiC", "formula": "SiC", "defect": "Sc on a site of Si", "symbol": "Sc_Si", "method": "Plane-wave PAW DFT, in a supercell of 400 sites with one k-point at Γ, Gaussian smearing of 0.01 eV and no symmetry, at 0 K and without vibrations, dispersion or spin–orbit coupling. Each charge starts from its own lowest site, structure and spin, which a search of many sites, rebonded shapes and random moves had found in r²SCAN and HSE06, without strain and with an older build. HSE06 relaxed the atoms to 0.005 eV/Å without strain, and to 0.01 at each strain of the series. DD-r²SCAN and r²SCAN each moved the atoms again, without strain. Each method has its own lattice and elastic constants, and its cutoff's middle is 390 eV in HSE06, 450 eV in DD-r²SCAN and 450 eV in r²SCAN. DD-r²SCAN is a dielectric-dependent global hybrid on r²SCAN, whose 15.1% of exact exchange is the inverse of r²SCAN's optical permittivity. G₀W₀ gives only the slope of the host's gap, on r²SCAN's orbitals and lattice and among 6×6×2 k-points. Each relaxed cell was searched for lower electronic states, with an open shell's net spin held. A strained one starts from the unstrained structure and magnetic order, so another form may come lower under strain. Dipoles come from the stress less the perfect supercell's, averaged over the defect's own symmetry. Charged formation energies have Kumagai and Oba's correction, with r²SCAN's static permittivity and its slope in the strain. Their dipoles take the band edge's own slope, in place of the program's estimated offset.", "known_error": "Against measurements, and as a share of their mean size, HSE06 missed the volumes of 12 dopants in Si, Ge, GaAs and diamond by 20% on average, the pressure shifts of 16 levels in Si, Ge, GaAs and InP by 19%, and the traceless dipoles of 6 defects in Si and diamond by 26%, with every clear sign right. Most of those levels' shifts are largely the band's own. No other host was checked, and so no oxide or nitride.", "definitions": "Strain and stress are positive in tension. The conventional cell's a lies along x and its b in the plane of x and y, and tensors are listed as xx, yy, zz, yz, xz and xy. The elastic dipole is minus the formation energy's slope in the strain, with the atoms' chemical potentials fixed. The relaxation volume is that energy's slope in the pressure, where 1 Å³ is 6.24 meV/GPa. It's the crystal's change of volume at a fixed number of sites. An atom's listed neighbours are only its nearest, and may leave out bonds that are over about a tenth longer. A charged defect's values depend on where its electrons go, and have the Fermi level tied to the valence band's top unless they name the conduction band. Where a strain splits either edge, dipoles and slopes take its mean, while the series takes the highest valence state and the lowest conduction one. Under biaxial strain the crystal is a film on the named plane with a free face, and under uniaxial stress a bar along the named direction with free sides, both by linear elasticity. Slopes are for the printed orientation under each equivalent plane or direction. The series takes at each sign the one that lowers the energy most, as if the defect could turn. Each charge is oriented and turned by itself, so the difference of two charges' printed slopes needn't be a level's. The values hold only for the printed form and its copies under the host's symmetry. Any form on an unlike site or along an unlike bond (basal instead of along c, or the reverse) wasn't strained, though it can lie close in energy and have slopes of the other sign.", "notes": [], "host_crystal": {"space_group": "P6_3mc", "a_b_c_Å": {"HSE06": [3.073, 3.073, 10.056], "DD-r²SCAN": [3.069, 3.069, 10.048], "r²SCAN": [3.078, 3.078, 10.077]}, "volume_per_atom_Å3": {"HSE06": 10.28, "DD-r²SCAN": 10.25, "r²SCAN": 10.33}, "bulk_modulus_GPa": {"HSE06": 233, "DD-r²SCAN": 235, "r²SCAN": 227}, "elastic_constants_in_HSE06_GPa": {"C11": 528, "C12": 115, "C13": 58, "C33": 577, "C44": 171, "C66": 207}, "band_gap_eV": {"HSE06": 3.15, "DD-r²SCAN": 3.51, "r²SCAN": 2.61}, "gap_under_pressure_meV_per_GPa": {"HSE06": 2.4, "DD-r²SCAN": 3.0, "r²SCAN": 2.2, "G₀W₀": 4.4}, "dipole_to_add_per_unit_charge_for_the_conduction_band_in_HSE06_eV": [-2.6, -2.6, 6.7, 0.0, 0.0, 0.0]}, "states": [{"charge": 0, "net_spin_μB": 1, "structure_in_HSE06": {"point_group_within_0.04_Å": "m", "in_words": "One Sc has 4 C at 2.09 to 2.16 Å and 3 Si at 3.02 to 3.03 Å, and lies 0.15 Å from a site of Si, which in the perfect crystal has 4 neighbours at a mean 1.88 Å. The host's other largest moves are C by 0.38 Å. The largest moments, in μB, are 0.42 on C and 0.12 on Sc.", "nearest_atoms_Å": ["Sc 0.00 0.00 0.00", "C 1.72 -1.07 -0.55", "C -1.72 -1.06 -0.55", "C 0.00 -0.06 2.15", "C 0.00 2.07 -0.60", "Si 0.00 1.77 -2.45", "Si 1.58 -0.98 -2.38", "Si -1.59 -0.98 -2.38"]}, "Bader_charges_and_volumes_in_HSE06": "Sc +1.79 e and 9.2 Å³; the perfect host's C -2.87 e and 16.3 Å³; the perfect host's Si +2.87 e and 4.3 Å³", "elastic_dipole_eV": {"HSE06": [15.6, 14.6, 10.0, -0.7, 0.0, 0.0], "DD-r²SCAN": [15.8, 14.9, 10.0, -0.7, 0.0, 0.0], "r²SCAN": [15.5, 14.1, 9.8, -0.6, 0.0, 0.0]}, "relaxation_volume_Å3": {"HSE06": 9.2, "DD-r²SCAN": 9.2, "r²SCAN": 9.3}, "slopes_of_the_formation_energy": {"meV_per_%_of_biaxial_strain": {"(0 0 1)": {"HSE06": -282, "DD-r²SCAN": -289, "r²SCAN": -279}}, "meV_per_%_of_strain_under_uniaxial_stress": {"[1 0 0]": {"HSE06": -118, "DD-r²SCAN": -121, "r²SCAN": -120}, "[1 1 0], [0 1 0]": {"HSE06": -108, "DD-r²SCAN": -112, "r²SCAN": -107}}}}, {"charge": -1, "net_spin_μB": 0, "structure_in_HSE06": {"point_group_within_0.1_Å": "3m", "in_words": "One Sc has 4 C at 2.10 to 2.14 Å and 3 Si at 3.04 Å, and lies on a site of Si, which in the perfect crystal has 4 neighbours at a mean 1.88 Å.", "nearest_atoms_Å": ["Sc 0.00 0.00 0.00", "C 0.00 2.01 -0.62", "C 1.74 -1.00 -0.62", "C -1.74 -1.00 -0.62", "C 0.00 0.00 2.14", "Si 0.00 1.82 -2.44", "Si 1.58 -0.91 -2.44", "Si -1.58 -0.91 -2.44"]}, "Bader_charges_and_volumes_in_HSE06": "Sc +1.80 e and 9.1 Å³", "elastic_dipole_eV": {"HSE06": [14.8, 14.8, 13.3, 0.0, 0.0, 0.0], "DD-r²SCAN": [15.1, 15.1, 13.4, 0.0, 0.0, 0.0], "r²SCAN": [14.3, 14.3, 12.9, 0.0, 0.0, 0.0]}, "relaxation_volume_Å3": {"HSE06": 9.9, "DD-r²SCAN": 9.9, "r²SCAN": 9.8}, "relaxation_volume_with_the_Fermi_level_at_the_conduction_band_Å3": {"HSE06": 9.5, "DD-r²SCAN": 9.4, "r²SCAN": 9.4}, "slopes_of_the_formation_energy": {"meV_per_%_of_biaxial_strain": {"(0 0 1)": {"HSE06": -270, "DD-r²SCAN": -278, "r²SCAN": -264}}, "meV_per_%_of_strain_under_uniaxial_stress": {"[1 0 0], [1 1 0], [0 1 0]": {"HSE06": -107, "DD-r²SCAN": -111, "r²SCAN": -105}}}}], "levels": [{"transition": "(0/-1)", "above_the_valence_band_eV": {"HSE06": 0.49, "DD-r²SCAN": 0.66, "r²SCAN": 0.25}, "growth_of_its_distance_from_the_valence_band_meV_per_GPa": {"HSE06": 4, "DD-r²SCAN": 4, "r²SCAN": 3}, "growth_of_its_distance_from_the_conduction_band_meV_per_GPa": {"HSE06": -2, "DD-r²SCAN": -1, "r²SCAN": -1}}], "agreement_of_the_methods": "Each of the defect's volumes and slopes has 3 methods. Of the 9 that aren't close to zero, they agree on every sign, and their range is a median 3% of the largest size.", "series_in_HSE06": {"hydrostatic_pressure": {"volume_change_%": [-1.5, 0.0, 1.5], "pressure_GPa": [3.6, 0.0, -3.38], "band_gap_eV": [3.154, 3.146, 3.137], "charge_0": {"change_in_formation_energy_meV": [202, 0, -199], "mean_distance_from_Sc_to_its_4_nearest_C_Å": [2.112, 2.123, 2.134]}, "charge_-1": {"change_in_formation_energy_meV": [217, 0, -213], "mean_distance_from_Sc_to_its_4_nearest_C_Å": [2.102, 2.113, 2.123]}, "(0/-1)_above_the_valence_band_eV": [0.51, 0.495, 0.481]}, "biaxial_strain_on_(0 0 1)": {"strain_%": [-2.0, -1.0, 0.0, 1.0, 2.0], "stress_GPa": [-13.71, -6.58, 0.0, 6.06, 11.62], "volume_change_per_unit_strain": 1.8, "band_gap_eV": [2.986, 3.073, 3.146, 3.145, 3.042], "rise_of_the_valence_top_beyond_its_mean_slope_meV": [14, 3, 0, 62, 158], "charge_0": {"change_in_formation_energy_meV": [544, 277, 0, -285, -575], "mean_distance_from_Sc_to_its_4_nearest_C_Å": [2.094, 2.108, 2.123, 2.139, 2.154]}, "charge_-1": {"change_in_formation_energy_meV": [510, 263, 0, -335, -707], "mean_distance_from_Sc_to_its_4_nearest_C_Å": [2.085, 2.099, 2.113, 2.127, 2.142]}, "(0/-1)_above_the_valence_band_eV": [0.461, 0.48, 0.495, 0.445, 0.363]}, "uniaxial_stress_along_[1 0 0]_unless_another_is_named": {"strain_%": [-1.0, 0.0, 1.0], "stress_GPa": [-5.12, 0.0, 4.87], "volume_change_per_unit_strain": 0.71, "band_gap_eV": [3.04, 3.146, 3.068], "rise_of_the_valence_top_beyond_its_mean_slope_meV": [55, 0, 50], "charge_0": {"direction": ["[1 1 0]", null, "[1 0 0]"], "change_in_formation_energy_meV": [100, 0, -122], "mean_distance_from_Sc_to_its_4_nearest_C_Å": [2.117, 2.123, 2.129]}, "charge_-1": {"change_in_formation_energy_meV": [48, 0, -160], "mean_distance_from_Sc_to_its_4_nearest_C_Å": [2.107, 2.113, 2.118]}, "(0/-1)_above_the_valence_band_eV": [0.443, 0.495, 0.457]}}, "run_times": ["HSE06 relaxation and search for lower states of the perfect supercell, in the DFT code (400 atoms): 36 s on one H200.", "HSE06 relaxation and search for lower states, in the DFT code, 2 runs (400 atoms): 1,291 to 2,818 s each on 16 vCPUs (Intel Xeon).", "HSE06 relaxations and searches for lower states under strain of the perfect supercell, in the DFT code, 3 runs (400 atoms): 63 to 113 s each on one H200.", "HSE06 relaxations and searches for lower states under strain of the perfect supercell, in the DFT code (400 atoms): 61 s on one H100.", "HSE06 relaxations and searches for lower states under strain, in the DFT code, 2 runs (400 atoms): 7,012 to 9,046 s each on 16 vCPUs (AMD EPYC, Intel Xeon).", "DD-r²SCAN relaxation and search for lower states of the perfect supercell, in the DFT code (400 atoms): 45 s on one H100.", "DD-r²SCAN relaxation and search for lower states, in the DFT code, 2 runs (400 atoms): 829 to 1,395 s each on 32 vCPUs (AMD EPYC, Intel Xeon).", "r²SCAN relaxation and search for lower states of the perfect supercell, in the DFT code (400 atoms): 122 s on 16 vCPUs (AMD EPYC).", "r²SCAN relaxation and search for lower states, in the DFT code, 2 runs (400 atoms): 183 to 292 s each on 16 vCPUs (Intel Xeon)."]}